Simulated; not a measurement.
{"material": "Pnma BiF₃(100) on Fm-3m PbS(111)", "family": "junctions of semiconductors and insulators", "design": {"substrate": "PbS", "film": "BiF3", "fit": 1}, "method": "One abrupt interface between two stoichiometric slabs in vacuum, at 0 K, with the film strained to the substrate. Indices are on the axes of each space group's standard setting. Each crystal was relaxed beforehand in r²SCAN+rVV10 in VASP. The learned potential PET-MAD ranked its faces and endings, and with D3 chose the arrangement, and but for magnetic metals and some other magnets set the film's thinning and inner displacements and each slab's far face, which DFT holds as they are. r²SCAN+rVV10 in our DFT code (PAW, 480 eV, dipole correction) relaxed up to 6 Å on each side of the interface, and the same atoms of each slab alone, for up to three pairs of endings. The values are those of the pair with the highest work of separation less the cost of its two cuts, which is the potential's less what the bare slabs gain in DFT. Band edges are those of the unstrained bulk crystals in HSE06, plus any spin–orbit shift, lined up by the atoms' potentials in each slab's middle, and followed to the interface along any field there. The spin–orbit shifts of PbS and BiF₃ are HSE06's own, on that build. They're how far the whole zone's edges move, against the mean potential, when the coupling is turned on.", "check_against_measurements": {"summary": "The valence offsets were compared with published measurements on 103 pairs, whatever face was measured, and the conduction offsets on 40, many of them derived from measured gaps. They were 0.91 and 0.93 eV off (root mean square). Half of the valence offsets were within 0.38 eV, but 19 missed by over 1 eV, and the worst by 3.9 eV. Sorted afterwards, those with a face that is said to be made neutral by a partly filled plane, or with a warning of a field, did no better than predicting no change, and those with a gap of over 6 eV were about 1.2 eV off. The work and the dipole are unchecked. About a fifth of the library was added after this comparison: most of its magnets, ordered alloys and semimetals, every crystal of over 24 atoms, and those with Pr, Nd or a noble gas.", "properties": {"valence offset": {"bar": "missed, with a mean error in a change of 0.92 eV, against a bar of 0.35 and 1.76 for predicting no change", "least_change_taken_as_resolved": "0.95 eV"}, "conduction offset": {"bar": "missed, with a mean error in a change of 0.70 eV, against a bar of 0.35 and 1.42 for predicting no change", "least_change_taken_as_resolved": "0.95 eV"}}}, "known_limit": "Our DFT code often warns that a k-mesh, which is shifted off Γ, lacks the crystal's symmetry. For 107 bulk crystals with that warning, the HSE06 gaps were within 0.1 eV of VASP's. Its effect on the slabs is untested.", "warnings": ["Nothing tests how far the two crystals would react in time, or whether this interface could be grown. Other faces, endings or oxygen contents can give very different values."], "caution": "Some of these results are doubtful; see the notes after them.", "substrate": {"formula": "PbS", "space_group": "Fm-3m", "lattice_lengths_A": [5.944, 5.944, 5.944], "face": "(111)", "cells_in_the_ending": 2, "outer_planes_before_relaxing": "Pb, S₂ at 1.7 Å", "on_the_relaxed_bare_face": "each element's outermost atom lies at a depth of 0.0 Å for Pb and 1.3 Å for S", "hse06_gap_eV": 0.3, "r2scan_rvv10_gap_without_spin_orbit_coupling_eV": 0.59, "spin_orbit_coupling_included": true, "bare_ionisation_energy_eV": 4.01, "bare_electron_affinity_eV": 3.71}, "film": {"formula": "BiF3", "space_group": "Pnma", "lattice_lengths_A": [6.781, 7.146, 4.369], "face": "(100)", "cells_in_the_ending": 1, "outer_planes_before_relaxing": "BiF₂, F₂ at 1.1 Å, BiF₂ at 2.1 Å", "on_the_relaxed_bare_face": "each element's outermost atom lies at a depth of 0.0 Å for F and 0.4 Å for Bi", "note": "The lattice lengths are the unstrained crystal's, and the bare levels the strained film's.", "hse06_gap_eV": 5.42, "r2scan_rvv10_gap_without_spin_orbit_coupling_eV": 5.67, "spin_orbit_coupling_included": true, "bare_ionisation_energy_eV": 8.35, "bare_electron_affinity_eV": 2.93}, "fit": "1 cell of BiF₃(100) on 2 of PbS(111), with [001] along [10-1], in 30.6 Å² and 76 atoms; the film is strained by +1.9% and −3.8% in the plane and +1.8% along its normal", "values": {"valence_offset_eV": -3.48, "conduction_offset_eV": 1.63, "work_of_separation_J_per_m2": 0.78, "shortest_distance_across_A": 2.47, "interface_dipole_eV": 0.86, "alignment": "straddling (type I), with the lower conduction edge in PbS and the higher valence edge in PbS"}, "standard_errors": {}, "definitions": {"valence_offset_eV": "The film's valence edge less the substrate's.", "conduction_offset_eV": "The film's conduction edge less the substrate's.", "work_of_separation_J_per_m2": "The energy to part the interface into two relaxed slabs, with the film still strained.", "shortest_distance_across_A": "The shortest distance between an atom of the substrate and one of the film.", "interface_dipole_eV": "How far joining raises the film's levels against the substrate's, from where a common vacuum level puts them."}, "search": ["the learned potential PET-MAD, with D3's dispersion, relaxed 32 placings of 2 pairs of endings, and has a work of separation of 0.87 J/m² for this one", "PbS(111) is made neutral by a partly filled outer plane, and ends, before relaxing and in 2 cells of its face, in Pb, S₂ at 1.7 Å", "BiF₃ ends, before relaxing and in one cell of its face, in BiF₂, F₂ at 1.1 Å, BiF₂ at 2.1 Å"], "other_endings": ["in the same DFT with BiF₃ ending in F, BiF₂ at 1.1 Å, BiF₂ at 2.5 Å (the cut goes through a plane of F₂, and leaves it partly filled, with F), which ranks 0.22 J/m² behind: valence offset −3.90 eV, conduction offset +1.21 eV, dipole +1.50 eV and work of separation 0.47 J/m², with a bare ionisation energy of 9.42 eV for BiF₃ and F–Pb nearest across (its joined cell's furthest atom, of F, moved 0.47 Å)"], "bonding": "shortest distance across 2.47 Å (F–Pb, the film's atom first); contacts within 1.17 times their covalent radii and 0.7 Å of both atoms' shortest: Bi–S 3.3 per nm² at 2.87 Å", "structure": {"cell_A": [[4.203, 0.0, 0.0], [0.0, 7.28, 0.0], [0.0, 0.0, 57.6]], "symbols": "Pb S S Pb Pb S S Pb Pb S S Pb Pb S S Pb Pb S S Pb Pb S S Pb Pb S S Pb F F Bi F F Bi F F F F Bi F F Bi F F F F Bi F F Bi F F F F Bi F F Bi F F F F Bi F F Bi F F F F Bi F F Bi F F", "substrate_atoms": 28, "positions_from_the_learned_potential_A": [[2.11, 6.24, 6.51], [0.0, 5.03, 7.82], [2.1, 1.09, 8.03], [4.2, 0.05, 9.66], [2.11, 3.64, 9.67], [2.1, 5.99, 11.43], [0.0, 2.51, 11.34], [2.1, 1.21, 13.12], [0.0, 4.85, 13.12], [0.0, 0.0, 14.83], [2.1, 3.64, 14.83], [0.0, 2.43, 16.55], [2.1, 6.07, 16.55], [2.1, 1.21, 18.26], [0.0, 4.85, 18.26], [2.1, 3.64, 19.98], [0.0, 0.0, 19.98], [0.0, 2.43, 21.7], [2.1, 6.07, 21.7], [0.0, 4.85, 23.41], [2.1, 1.21, 23.41], [2.1, 3.69, 25.24], [0.0, 7.27, 24.94], [2.09, 6.05, 26.59], [4.14, 2.42, 27.44], [4.2, 4.97, 28.25], [2.05, 1.88, 29.5], [2.07, 4.66, 30.21], [2.67, 2.94, 51.08], [2.66, 7.15, 51.09], [1.87, 5.05, 50.65], [0.48, 1.4, 50.12], [3.87, 5.06, 49.88], [2.63, 1.41, 49.38], [1.72, 3.8, 48.88], [1.73, 6.3, 48.88], [3.81, 2.75, 47.61], [3.81, 0.06, 47.61], [0.18, 5.05, 47.31], [1.82, 1.41, 46.55], [2.3, 5.04, 46.4], [3.84, 1.4, 45.6], [0.29, 3.74, 45.4], [0.32, 6.36, 45.39], [2.42, 2.71, 44.16], [2.43, 0.09, 44.16], [1.73, 5.04, 43.95], [0.22, 1.39, 43.12], [3.86, 5.02, 42.98], [2.33, 1.39, 42.16], [1.63, 3.72, 41.97], [1.64, 6.34, 41.96], [3.76, 2.7, 40.71], [3.74, 0.09, 40.71], [0.22, 5.04, 40.5], [1.76, 1.41, 39.68], [2.3, 5.04, 39.52], [3.84, 1.4, 38.7], [0.29, 3.74, 38.49], [0.32, 6.36, 38.49], [2.42, 2.71, 37.26], [2.43, 0.09, 37.26], [1.73, 5.04, 37.05], [0.21, 1.39, 36.2], [3.88, 5.03, 36.05], [2.32, 1.4, 35.27], [1.68, 3.73, 35.03], [1.68, 6.35, 35.04], [3.84, 2.67, 33.77], [3.84, 0.11, 33.76], [0.15, 5.03, 33.63], [1.83, 1.35, 32.69], [2.18, 5.04, 32.72], [3.99, 1.34, 31.76], [0.09, 3.73, 31.52], [0.12, 6.42, 31.43]], "relaxed_positions_A": [[2.11, 6.24, 6.51], [0.0, 5.03, 7.82], [2.1, 1.09, 8.03], [4.2, 0.05, 9.66], [2.11, 3.64, 9.67], [2.1, 5.99, 11.43], [0.0, 2.51, 11.34], [2.1, 1.21, 13.12], [0.0, 4.85, 13.12], [0.0, 0.0, 14.83], [2.1, 3.64, 14.83], [0.0, 2.43, 16.55], [2.1, 6.07, 16.55], [2.1, 1.21, 18.26], [0.0, 4.85, 18.26], [2.1, 3.64, 19.98], [0.0, 0.0, 19.98], [0.0, 2.43, 21.7], [2.1, 6.07, 21.7], [0.0, 4.85, 23.41], [2.1, 1.21, 23.41], [2.06, 3.67, 25.34], [0.0, 7.27, 24.95], [2.09, 6.15, 26.69], [4.29, 2.5, 27.17], [4.2, 4.97, 28.22], [1.88, 1.72, 29.47], [2.06, 4.54, 30.18], [2.73, 2.91, 50.95], [2.72, 7.12, 50.95], [1.93, 5.02, 50.52], [0.54, 1.37, 49.99], [3.93, 5.02, 49.74], [2.69, 1.37, 49.24], [1.78, 3.77, 48.74], [1.78, 6.27, 48.74], [3.87, 2.72, 47.48], [3.87, 0.03, 47.47], [0.24, 5.01, 47.18], [1.87, 1.37, 46.41], [2.36, 5.01, 46.27], [3.9, 1.37, 45.47], [0.35, 3.71, 45.26], [0.38, 6.33, 45.26], [2.48, 2.68, 44.02], [2.48, 0.06, 44.02], [1.79, 5.01, 43.82], [0.27, 1.35, 42.98], [3.91, 4.99, 42.85], [2.39, 1.36, 42.03], [1.68, 3.69, 41.83], [1.7, 6.31, 41.82], [3.82, 2.66, 40.58], [3.8, 0.06, 40.57], [0.28, 5.0, 40.37], [1.82, 1.37, 39.54], [2.36, 5.0, 39.39], [3.9, 1.37, 38.57], [0.35, 3.71, 38.36], [0.38, 6.33, 38.36], [2.48, 2.68, 37.12], [2.48, 0.06, 37.12], [1.79, 5.01, 36.92], [0.27, 1.36, 36.09], [3.92, 5.0, 35.94], [2.45, 1.37, 35.1], [1.69, 3.7, 34.94], [1.71, 6.28, 34.92], [3.87, 2.65, 33.73], [3.84, 0.04, 33.67], [0.2, 4.99, 33.55], [1.83, 1.37, 32.63], [2.22, 4.95, 32.61], [4.14, 1.28, 31.54], [0.1, 3.66, 31.41], [0.27, 6.34, 31.35]], "largest_force_eV_per_A": 0.111}, "notes_on_the_results": {"warnings": ["PbS's bare levels, and so the dipole, are those of its partly filled plane, and may be far from a real surface's. So may the line-up, where the crystals hardly bond.", "Spin–orbit coupling may close or invert PbS's gap, so its edges may be out by a few tenths of an eV.", "The comparison with measurements had no search of the whole zone, and took every spin–orbit shift from r²SCAN, so it doesn't test how the edges of PbS and BiF₃ are found here."]}, "run_times": ["structure search with the learned potential PET-MAD and D3 (76 atoms): 342 s on 16 vCPUs (AMD EPYC).", "r²SCAN+rVV10 potentials and edges of a bulk crystal in our DFT code, 2 runs (2 to 16 atoms): 5 to 6 s each on 16 vCPUs (AMD EPYC).", "HSE06 band edges of a bulk crystal in our DFT code, 2 runs (2 to 16 atoms): 8 to 12 s each on 16 vCPUs (AMD EPYC, Intel Xeon).", "r²SCAN+rVV10 relaxation of a slab in our DFT code, 5 runs (28 to 76 atoms): 47 to 400 s each on 16 vCPUs (AMD EPYC, Intel Xeon).", "r²SCAN+rVV10 single point of a slab in our DFT code, 5 runs (28 to 76 atoms): 42 to 185 s each on 16 vCPUs (Intel Xeon).", "HSE06 band edges of PbS, at listed points and over the zone, in our DFT code (2 atoms): 9 s on 16 vCPUs (AMD EPYC).", "HSE06 band edges of PbS over the zone, without and with spin–orbit coupling, each started from r²SCAN, in our DFT code (2 atoms): 54 s on 16 vCPUs (Intel Xeon).", "HSE06 band edges of BiF₃, at listed points and over the zone, in our DFT code (16 atoms): 13 s on 16 vCPUs (AMD EPYC).", "HSE06 band edges of BiF₃ over the zone, without and with spin–orbit coupling, each started from r²SCAN, in our DFT code (16 atoms): 72 s on 16 vCPUs (Intel Xeon)."]}